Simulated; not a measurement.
{"series": "Core-level shifts of the host's atoms around a guest on a site of S next to N on a site of S in bulk 2H-WS₂", "what_changes": "the guest and the charge, and with them at times the shape or the kind of site", "about": "These values are gathered from the members' own records, and the series may have further members that aren't given here. A pair of members is compared in the methods that have both. The methods disagree on it if two put it in opposite orders, each by more than any stated margin, and it's otherwise too close to tell if one is within that margin. Signs are counted likewise. A percentage is null where the mean size is within the margin. Agreement between methods doesn't show that they're right.", "quantities": [{"quantity": "the W 4f shift of the defect's own W, or else of the one whose bonds it changes most, or if our count of bonds finds none, of the one within 5.5 Å that has the largest initial-state shift, against its own site in the perfect crystal (or, if it's on none, the mean of the sites), in eV", "methods_and_checks": ["Each is a ΔSCF shift in VASP, with a whole core hole, on r²SCAN's structure in a cell of 120 sites, and is positive for a higher binding energy. A small v is a vacancy. This method missed its lab check: r²SCAN's shifts of hosts' atoms were a mean 56% off those measured for the same bonds at surfaces, at interfaces and in films, mostly too large at charged defects and too small at neutral ones, and its shifts of guests were 89% off. That of Si–H in silicon had the wrong sign, and no metal's line was checked."], "members": [{"member": "C_S–N_S(-1)", "note": "The W is on or near a site of its own, 2.0 Å from the nearest part of the defect, and has 1 C at 2.03 Å, 1 N at 2.04 Å and 4 S at 2.38 to 2.39 Å.", "r²SCAN": -0.6, "HSE06": -0.61, "PBEsol": -0.6}, {"member": "Cl_S–N_S(0)", "note": "The W is on or near a site of its own, 2.0 Å from the nearest part of the defect, and has 1 N at 2.01 Å, 4 S at 2.39 to 2.40 Å and 1 Cl at 2.52 Å.", "r²SCAN": 0.28, "HSE06": 0.31, "PBEsol": 0.25}, {"member": "N_S–N_S(0)", "note": "The W is on or near a site of its own, 2.0 Å from the nearest part of the defect, and has 2 N at 2.01 Å and 4 S at 2.42 to 2.45 Å.", "r²SCAN": 0.11, "HSE06": 0.19, "PBEsol": 0.08}], "agreement": {"margin": 0.1, "all methods": {"on_each_member's_sign": {"agree": 2, "disagree": 0, "too_close_to_tell": 1}, "on_each_pair's_order": {"agree": 3, "disagree": 0}}, "HSE06 against r²SCAN": {"on_each_member's_sign": {"agree": 3, "disagree": 0}, "on_each_pair's_order": {"agree": 3, "disagree": 0}, "mean_difference": 0.0333, "mean_absolute_difference_as_percent_of_the_mean_size": 12.1, "mean_absolute_difference_in_changes_between_members_as_percent_of_their_mean_size": 10.2}, "PBEsol against r²SCAN": {"on_each_member's_sign": {"agree": 2, "disagree": 0, "too_close_to_tell": 1}, "on_each_pair's_order": {"agree": 3, "disagree": 0}, "mean_difference": -0.02, "mean_absolute_difference_as_percent_of_the_mean_size": 6.1, "mean_absolute_difference_in_changes_between_members_as_percent_of_their_mean_size": 3.4}}}]}